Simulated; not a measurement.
{"property": "nucleation of a metal on a surface: a small cluster, flat against heaped", "metal": "Bi", "atoms": 6, "substrate": "bare Ge(100), with buckled dimers (p(2×2))", "series": ["Bi clusters on bare Ge(100), with buckled dimers (p(2×2)), by the number of atoms", "Clusters of 6 atoms on bare Ge(100), with buckled dimers (p(2×2)), by the metal", "Clusters of 6 Bi atoms, by the substrate"], "slab": "The slab was cut from the bulk crystal, with 7 atomic layers and an H-capped back. The lowest 2 layers and their H are held. Its cell has 72 atoms. The p(2×2) buckling stands in for the real face's closely related c(4×2).", "method": "Plane-wave PAW DFT, with a dipole correction, a 2×2 k-mesh shifted off Γ and 0.03 eV of Gaussian smearing, from which the energies are extrapolated to none. r²SCAN+rVV10 (cutoff 510 eV) chose the structures. PBEsol (510 eV) and rev-vdW-DF2 (510 eV) relaxed those again wherever they give a value, with no wider search. All are on r²SCAN+rVV10's lattice. HSE06+D3(BJ) (510 eV) gives single points on r²SCAN+rVV10's structures. In the DFT code each final energy had a search for lower electronic states with collinear spins, which doesn't try every magnetic order. There is no spin–orbit, zero-point or thermal term, and no vibrations were calculated. The free atom is in each method's lowest state, which needn't be the real atom's.", "search": "The learned potentials PET-MAD-S v1.6.0 and PET-OMat-S v1.0.0 (with D3) and a third one relaxed 490 random, grown and altered starts, and any that split or came within 4.3 Å of its periodic image was dropped. r²SCAN+rVV10 at 450 eV on a 1×1 k-mesh shifted off Γ began to relax 24 of their low structures, and went on with 5, of which 2 had the full settings. A potential also chose some of the relaxations' steps, but every structure here ends on DFT's own forces (at most 0.06 eV/Å, or 0.08 in the other relaxed methods). In rev-vdW-DF2 the lone adatom is a lower one, at another site or spin than the one that is printed, from a separate search for its diffusion in the same cell. The clusters had no such search, so that is left out of the agreement on the binding's sign.", "definitions": "A cluster is heaped if an atom sits on top of others, or stands over 1.2 Å above one and clearly further from the slab, so an upright one counts. Any other is called flat, and can be tilted, puckered or even three-dimensional. Either may be a saddle. One under which a bond of the slab has parted counts apart, as reacted. Reactions, alloying and defects weren't searched for. But for their difference, the energies are of the lower of flat and heaped, and a positive binding is a gain.", "known_errors": "This method missed our own marks against measurements. In r²SCAN+rVV10, dimers' binding on metals had a median error of 47% (0.09 eV; always guessing the measured median gives 34%), too strong in 6 of 14, with the right sign in 10 of 11 changes over 0.1 eV. Lone atoms' binding, nearly all on metals, had a median error of 26% (0.53 eV; always guessing the measured median gives 15%), too strong in 21 of 26, with the right sign in 48 of 62 changes over 0.1 eV. Whether the flat cluster of six is the lower gave the observed wetting in 50 of 59 pairs, and wrongly said 'wets' in 9 and 'does not wet' in 0, while guessing that metals alone are wetted gets 50. No nitride, silica or passivated face was among these. A search of twice the effort from another seed, on 25 random pairs of this sort, ended over 0.1 eV lower for 8 of 129 structures and as much higher for 1 (by at most 1.2 eV, or 11% of that one's binding against free atoms). It found 6 forms that the first hadn't, and missed 3. With a denser mesh (and a metal one layer thicker) or a wider sheet, the binding per atom of 12 clusters of four against free atoms moved by at most 0.09 eV (2%). Heaped less flat moved by at most 0.11 eV (10% of its mean size), but for one case whose new search missed the lowest heap, by 2.0 eV.", "doubts": ["Some of these results are doubtful; see the notes after them."], "energies_eV": {"heaped less flat, for the whole cluster (positive if flat is lower)": {"r²SCAN+rVV10": 0.44, "PBEsol": 0.43, "rev-vdW-DF2": 0.41, "HSE06+D3(BJ)": 0.38}, "binding per atom, against lone adatoms": {"r²SCAN+rVV10": 0.63, "PBEsol": 0.62, "rev-vdW-DF2": 0.48, "HSE06+D3(BJ)": 0.7}, "binding of the last atom, against a lone adatom": {"r²SCAN+rVV10": 1.3, "PBEsol": 1.31, "rev-vdW-DF2": 1.09}, "binding per atom, against free atoms": {"r²SCAN+rVV10": 2.98, "PBEsol": 3.24, "rev-vdW-DF2": 3.09, "HSE06+D3(BJ)": 3.2}, "binding against two clusters, of 4 and 2 atoms": {"r²SCAN+rVV10": 0.15, "PBEsol": 0.1, "rev-vdW-DF2": 0.3, "HSE06+D3(BJ)": 0.26}, "binding against two clusters, of 3 and 3 atoms": {"r²SCAN+rVV10": 1.22, "PBEsol": 1.2, "rev-vdW-DF2": 1.01}}, "agreement_on_the_sign": {"heaped less flat, for the whole cluster (positive if flat is lower)": "all 4 methods agree", "binding per atom, against lone adatoms": "all 3 methods agree"}, "structures_in_r²SCAN+rVV10": {"surface_cell_ang": [[11.31, 0.0], [0.0, 11.31]], "flat": {"shape": "planar", "raised_atoms": 0, "distances_between_neighbours_ang": [3.01, 3.01, 3.06, 3.06, 3.09], "each_atom's_nearest_in_the_slab_ang": ["Ge 2.77", "Ge 2.73", "Ge 2.73", "Ge 2.82, Ge 2.88", "Ge 2.77", "Ge 2.82, Ge 2.88"], "heights_over_the_clean_slab's_highest_atom_but_H_ang": [2.29, 2.08, 2.08, 1.82, 2.3, 1.82], "largest_move_of_a_slab_atom_but_H_ang": 0.61, "bader_charge_e": 0.44, "atoms'_Hirshfeld_moments_muB": [0.0, 0.0, 0.0, 0.0, 0.0, 0.0], "moment_of_the_cell_muB": 0.0, "highest_filled_and_lowest_empty_level_on_the_mesh_from_the_vacuum_eV": [-4.5, -3.43], "binding_within_the_cluster_lifted_off_and_frozen_eV": 8.01, "binding_of_that_frozen_cluster_to_the_slab_eV": 9.87, "distance_to_its_periodic_image_ang": 4.9, "atoms_from_its_middle_ang": ["Bi -1.01 2.77 0.23", "Bi -2.18 0.01 0.01", "Bi 0.01 -2.18 0.01", "Bi -3.71 4.12 -0.25", "Bi 2.77 -1.01 0.23", "Bi 4.12 -3.71 -0.24"], "nearest_slab_atoms_ang": ["Ge -3.10 0.55 -2.50", "Ge 0.55 -3.10 -2.50", "Ge -0.51 3.40 -2.43", "Ge 3.40 -0.51 -2.42", "Ge 5.14 -2.32 -2.48", "Ge -2.32 5.14 -2.48", "Ge -4.77 2.46 -2.35", "Ge 2.46 -4.77 -2.34"]}, "heaped": {"shape": "three-dimensional", "raised_atoms": 1, "distances_between_neighbours_ang": [3.0, 3.01, 3.03, 3.04, 3.04, 3.09], "each_atom's_nearest_in_the_slab_ang": ["Ge 2.69", "Ge 2.69", "Ge 2.79", "Ge 2.78", "Ge 4.15", "Ge 2.76, Ge 2.78"], "heights_over_the_clean_slab's_highest_atom_but_H_ang": [1.99, 2.0, 2.31, 2.34, 3.32, 2.04], "largest_move_of_a_slab_atom_but_H_ang": 0.99, "bader_charge_e": 0.34, "atoms'_Hirshfeld_moments_muB": [0.0, 0.0, 0.0, 0.0, 0.0, 0.0], "moment_of_the_cell_muB": 0.0, "highest_filled_and_lowest_empty_level_on_the_mesh_from_the_vacuum_eV": [-4.53, -3.72], "binding_within_the_cluster_lifted_off_and_frozen_eV": 9.0, "binding_of_that_frozen_cluster_to_the_slab_eV": 8.43, "distance_to_its_periodic_image_ang": 6.5, "atoms_from_its_middle_ang": ["Bi -1.61 1.66 -0.34", "Bi 1.68 -1.61 -0.34", "Bi -3.10 -0.97 -0.02", "Bi -0.95 -3.10 0.00", "Bi 1.00 1.00 0.99", "Bi 2.97 3.01 -0.29"], "nearest_slab_atoms_ang": ["Ge -0.69 1.08 -2.80", "Ge 1.09 -0.70 -2.80", "Ge 3.87 2.16 -2.76", "Ge -1.63 -3.36 -2.68", "Ge 2.14 3.96 -2.77", "Ge -3.44 -1.62 -2.71"]}}, "states_in_HSE06+D3(BJ)": {"flat": {"moment_of_the_cell_muB": 0.0, "highest_filled_and_lowest_empty_level_on_the_mesh_from_the_vacuum_eV": [-4.65, -3.25]}, "heaped": {"moment_of_the_cell_muB": 0.0, "highest_filled_and_lowest_empty_level_on_the_mesh_from_the_vacuum_eV": [-4.65, -3.51]}, "clean slab": {"band_edges_from_the_vacuum_on_a_2x2_mesh_through_Gamma_eV": [-5.05, -4.41]}, "D3's_part_of_heaped_less_flat_which_can_jump_with_coordination_eV": -0.02}, "lone_adatom": {"binding_against_the_free_atom_eV": {"r²SCAN+rVV10": 2.35, "PBEsol": 2.62, "rev-vdW-DF2": 2.61, "HSE06+D3(BJ)": 2.49}, "in_r²SCAN+rVV10": {"each_atom's_nearest_in_the_slab_ang": ["Ge 2.74, Ge 2.77, Ge 2.80"], "heights_over_the_clean_slab's_highest_atom_but_H_ang": [0.8], "largest_move_of_a_slab_atom_but_H_ang": 0.56, "bader_charge_e": 0.19, "atoms'_Hirshfeld_moments_muB": [0.0], "moment_of_the_cell_muB": 1.0, "highest_filled_and_lowest_empty_level_on_the_mesh_from_the_vacuum_eV": [-4.75, -4.3]}}, "free_atom's_unpaired_electrons": {"r²SCAN+rVV10": 3.0, "PBEsol": 3.0, "rev-vdW-DF2": 3.0, "HSE06+D3(BJ)": 3.0}, "clean_slab_in_r²SCAN+rVV10": {"band_edges_from_the_vacuum_on_a_2x2_mesh_through_Gamma_eV": [-4.95, -4.65]}, "other_runs": "Those of the lone adatom, the clean slab and the other references are in this pair's record of two atoms, and each smaller cluster's in its own.", "notes_on_the_results": {"doubts": ["Under the lone adatom, a slab atom over 4.5 Å away moved by 0.5 Å, so its energy may include a change of the surface itself.", "Under the heaped cluster, a slab atom over 4.5 Å away moved by 1.0 Å, so its energy may include a change of the surface itself.", "The lone adatom is only metastable. A separate search found one that stretches or opens a bond of the surface, and is more strongly bound by 0.22 eV in r²SCAN+rVV10 (9% of its binding)."]}, "run_times": ["relaxations with a learned potential, and not DFT, 5 runs (78 atoms): 1 to 26 s each on one shared H100.", "search for a cluster's structures on the learned potential PET-MAD-S v1.6.0 (78 atoms): 589 s on 8 vCPUs (AMD EPYC).", "search for a cluster's structures on the learned potential PET-OMat-S v1.0.0 (78 atoms): 422 s on 8 vCPUs (AMD EPYC).", "r²SCAN+rVV10 points of a first look at a cluster, in the DFT code, 9 runs (78 atoms): 11 to 17 s each on one H100.", "r²SCAN+rVV10 points of a first look at a cluster (first steps chosen on PET-MAD-S v1.6.0, corrected to them), in the DFT code, 10 runs (78 atoms): 17 to 35 s each on one H100.", "r²SCAN+rVV10 points of a first look at a cluster (first steps chosen on PET-OMat-S v1.0.0, corrected to them), in the DFT code, 5 runs (78 atoms): 17 to 19 s each on one H100.", "r²SCAN+rVV10 points that relax a cluster, in the DFT code (78 atoms): 11 s on one H100.", "r²SCAN+rVV10 points that relax a cluster (first steps chosen on PET-MAD-S v1.6.0, corrected to them), in the DFT code, 2 runs (78 atoms): 35 to 38 s each on one H100.", "r²SCAN+rVV10 points that relax a cluster (first steps chosen on PET-OMat-S v1.0.0, corrected to them), in the DFT code (78 atoms): 16 s on one H100.", "r²SCAN+rVV10 points that relax a cluster, with the search for lower states (first steps chosen on PET-MAD-S v1.6.0, corrected to them), in the DFT code (78 atoms): 28 s on one H100.", "r²SCAN+rVV10 points that relax a cluster, with the search for lower states (first steps chosen on PET-OMat-S v1.0.0, corrected to them), in the DFT code (78 atoms): 26 s on one H100.", "PBEsol points that relax a cluster, with the search for lower states (first steps chosen on PET-MAD-S v1.6.0, corrected to them), in the DFT code (78 atoms): 26 s on one H100.", "rev-vdW-DF2 points that relax a cluster, with the search for lower states (first steps chosen on PET-MAD-S v1.6.0, corrected to them), in the DFT code (78 atoms): 24 s on one H100.", "HSE06+D3(BJ) single point of a cluster on its slab, with the search for lower states, in the DFT code, 2 runs (78 atoms): 47 to 49 s each on one H100.", "r²SCAN+rVV10 single points of a cluster lifted off its slab, with the search for lower states, in the DFT code, 2 runs (6 atoms): 15 to 17 s each on one H100.", "PBEsol points that relax a cluster, with the search for lower states (first steps chosen on PET-OMat-S v1.0.0, corrected to them), in the DFT code (78 atoms): 24 s on one H100.", "rev-vdW-DF2 points that relax a cluster, with the search for lower states (first steps chosen on PET-OMat-S v1.0.0, corrected to them), in the DFT code (78 atoms): 26 s on one H100."]}